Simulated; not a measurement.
{"series": "Adsorption of ethyl compounds, EtX, on β-Si₃N₄(0001) with 6.0 NH₂ and 6.0 NH per nm²", "what_changes": "the head group X", "about": "These values are gathered from the members' own records, and the series may have further members that aren't given here. A pair of members is compared in the methods that have both. The methods disagree on it if two put it in opposite orders, each by more than any stated margin, and it's otherwise too close to tell if one is within that margin. Signs are counted likewise. A percentage is null where the mean size is within the margin. Agreement between methods doesn't show that they're right.", "quantities": [{"quantity": "adsorption energy, in eV", "methods_and_checks": ["Plane-wave PAW DFT, with one adsorbate in a periodic slab's cell. A learned potential proposed the poses, r²SCAN+rVV10 relaxed the best, and the other functionals took its lowest structure, which they relaxed again on metals and left as it was elsewhere, so another form may be lower in them. Each value is for the lowest structure found in which the adsorbate stays whole, counted from the clean slab and the free adsorbate, and is negative for binding. A member that reacted in every start, or in effect in its lowest structure, is missing. Reactions weren't searched for and no barrier was calculated, so a member with no remark on a lower product may be only metastable too. Members can also differ in their cell, as each one's coverage shows, and unlike surfaces in their slab's thickness and in how fully they're ended."], "members": [{"member": "C2H6", "note": "0.7 per nm²; no bond to the surface; its class is unchecked against measurements", "r²SCAN+rVV10": -0.23, "rev-vdW-DF2": -0.19, "RPBE-D3": -0.25, "HSE06-D3": -0.24, "ωB97M-V": -0.24}, {"member": "EtNH2", "note": "0.7 per nm²; no bond to the surface; its class is unchecked against measurements", "r²SCAN+rVV10": -0.4, "rev-vdW-DF2": -0.34, "RPBE-D3": -0.41, "HSE06-D3": -0.4, "ωB97M-V": -0.4}, {"member": "EtOH", "note": "0.7 per nm²; hydrogen-bonded; its class is unchecked against measurements", "r²SCAN+rVV10": -0.57, "rev-vdW-DF2": -0.52, "RPBE-D3": -0.58, "HSE06-D3": -0.55, "ωB97M-V": -0.54}, {"member": "EtSH", "note": "0.7 per nm²; no bond to the surface; its class is unchecked against measurements", "r²SCAN+rVV10": -0.43, "rev-vdW-DF2": -0.38, "RPBE-D3": -0.43, "HSE06-D3": -0.46, "ωB97M-V": -0.45}, {"member": "EtCOOH", "note": "0.7 per nm²; hydrogen-bonded; its class is unchecked against measurements", "r²SCAN+rVV10": -0.78, "rev-vdW-DF2": -0.7, "RPBE-D3": -0.75, "HSE06-D3": -0.77, "ωB97M-V": -0.71}, {"member": "EtI", "note": "0.7 per nm²; no bond to the surface; its class is unchecked against measurements", "r²SCAN+rVV10": -0.47, "rev-vdW-DF2": -0.4, "RPBE-D3": -0.47, "HSE06-D3": -0.53, "ωB97M-V": -0.5}], "agreement": {"margin": 0.05, "all methods": {"on_each_member's_sign": {"agree": 6, "disagree": 0}, "on_each_pair's_order": {"agree": 12, "disagree": 0, "too_close_to_tell": 3}}, "rev-vdW-DF2 against r²SCAN+rVV10": {"on_each_member's_sign": {"agree": 6, "disagree": 0}, "on_each_pair's_order": {"agree": 13, "disagree": 0, "too_close_to_tell": 2}, "mean_difference": 0.0583, "mean_absolute_difference_as_percent_of_the_mean_size": 12.2, "mean_absolute_difference_in_changes_between_members_as_percent_of_their_mean_size": 8.2}, "RPBE-D3 against r²SCAN+rVV10": {"on_each_member's_sign": {"agree": 6, "disagree": 0}, "on_each_pair's_order": {"agree": 13, "disagree": 0, "too_close_to_tell": 2}, "mean_difference": -0.00167, "mean_absolute_difference_as_percent_of_the_mean_size": 2.4, "mean_absolute_difference_in_changes_between_members_as_percent_of_their_mean_size": 8.8}, "HSE06-D3 against r²SCAN+rVV10": {"on_each_member's_sign": {"agree": 6, "disagree": 0}, "on_each_pair's_order": {"agree": 12, "disagree": 0, "too_close_to_tell": 3}, "mean_difference": -0.0117, "mean_absolute_difference_as_percent_of_the_mean_size": 4.5, "mean_absolute_difference_in_changes_between_members_as_percent_of_their_mean_size": 16.1}, "ωB97M-V against r²SCAN+rVV10": {"on_each_member's_sign": {"agree": 6, "disagree": 0}, "on_each_pair's_order": {"agree": 12, "disagree": 0, "too_close_to_tell": 3}, "mean_difference": 0.00667, "mean_absolute_difference_as_percent_of_the_mean_size": 5.6, "mean_absolute_difference_in_changes_between_members_as_percent_of_their_mean_size": 20.0}}}]}